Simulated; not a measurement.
{"formula": "NaCe2(PO4)3", "space_group": "Cc", "property": "Bader charges", "method": {"name": "r²SCAN, with Bader's analysis of the density", "program": "our DFT code", "known_error": "In our tests on over 100 crystals, our DFT code's and VASP's mean charges of an element differed by 0.01 e in the median, and by about 0.3 e at most, in perchlorates, where our DFT code's match a calculation with all the electrons."}, "notes": ["A Bader charge is not an oxidation state: in a salt it's usually smaller, and in an alloy it also counts how the atoms share the space.", "Our own script averages the atoms' charges, and gives any maximum of the density on a bond between two like atoms of a non-metal or metalloid to those atoms.", "The remaining notes are on the crystal's structure and ground state.", "The gap in r²SCAN is typically 20 to 30% too narrow, by our tests."], "values": {"mean_charges_e": {"Na": 0.92, "Ce": 2.55, "P": 3.87, "O": -1.47}, "mean_basin_volumes_Å3": {"Na": 9.5, "Ce": 14.9, "P": 2.8, "O": 14.7}}, "structure": {"cell": {"a": 17.28, "b": 6.702, "c": 8.036, "beta": 101.2}, "sites": [["Na", "4a", -0.0038, 0.11, -0.0114], ["Ce", "4a", 0.1109, 0.4011, 0.6588], ["Ce", "4a", 0.3058, 0.091, 0.5831], ["P", "4a", 0.1466, 0.09, 0.3113], ["P", "4a", 0.2677, 0.4139, 0.9355], ["P", "4a", 0.4603, 0.0998, 0.8567], ["O", "4a", 0.027, 0.4436, 0.8685], ["O", "4a", 0.0931, 0.0932, 0.7827], ["O", "4a", 0.1091, 0.2588, 0.1954], ["O", "4a", 0.1592, 0.1492, 0.5013], ["O", "4a", 0.1807, 0.4561, 0.9493], ["O", "4a", 0.2319, 0.0464, 0.2932], ["O", "4a", 0.2554, 0.3494, 0.7463], ["O", "4a", 0.3024, 0.2453, 0.0534], ["O", "4a", 0.3183, 0.3985, 0.4632], ["O", "4a", 0.3822, 0.0057, 0.3696], ["O", "4a", 0.4395, 0.1994, 0.682], ["O", "4a", 0.4905, 0.2442, 0.003]], "relaxed_in": "r²SCAN", "starting_structure": "a guess, made by putting other elements into another crystal's structure, and relaxing or resizing it with learned potentials"}, "ground_state": {"method": "r²SCAN", "program": "our DFT code", "energy_above_hull_meV_per_atom": 0, "magnetic_order": "none"}, "run_times": {"this_property": ["Our DFT code, r²SCAN single point with Bader charges (36 atoms, 100 k-points): 1.8 min on 16 vCPUs (Intel Xeon)."]}}